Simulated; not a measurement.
{"formula": "CaPd2Bi2", "space_group": "P2_1/m", "property": "Bader charges", "method": {"name": "r²SCAN, with Bader's analysis of the density", "program": "our DFT code", "known_error": "In our tests on over 100 crystals, our DFT code's and VASP's mean charges of an element differed by 0.01 e in the median, and by about 0.3 e at most, in perchlorates, where our DFT code's match a calculation with all the electrons."}, "notes": ["Sites are numbered by element in the order of the structure's list, and are given only where an element's atoms differ by 0.05 e or more.", "A Bader charge is not an oxidation state: in a salt it's usually smaller, and in an alloy it also counts how the atoms share the space.", "Our own script averages the atoms' charges, and gives any maximum of the density on a bond between two like atoms of a non-metal or metalloid to those atoms.", "Electrons between the atoms, as in an electride, count as an atom's unless the density has a maximum there.", "The values leave out spin–orbit coupling."], "caution": "The crystal's structure or ground state is in some doubt; see the notes after the results.", "structure": {"cell": {"a": 5.141, "b": 4.648, "c": 10.676, "beta": 103.3}, "sites": [["Ca", "2e", 0.3231, 0.25, 0.2201], ["Pd", "2e", 0.3183, 0.25, 0.6305], ["Pd", "2e", 0.8291, 0.25, 0.9988], ["Bi", "2e", 0.2665, 0.25, 0.8789], ["Bi", "2e", 0.763, 0.25, 0.5227]], "relaxed_in": "r²SCAN", "starting_structure": "a guess, made by putting other elements into another crystal's structure, and relaxing or resizing it with learned potentials"}, "values": {"mean_charges_e": {"Ca": 1.44, "Pd": -0.72, "Bi": 0.0}, "charges_of_unlike_sites_e": {"Pd1": -0.75, "Pd2": -0.69, "Bi1": -0.04, "Bi2": 0.04}, "mean_basin_volumes_Å3": {"Ca": 15.5, "Pd": 23.8, "Bi": 30.5}}, "ground_state": {"method": "r²SCAN", "program": "our DFT code", "energy_above_hull_meV_per_atom": 60, "magnetic_order": "none"}, "notes_on_the_results": {"notes": ["The remaining notes are on the crystal's structure and ground state.", "The crystal's relaxation moved far from the starting structure."]}, "run_times": {"this_property": ["Our DFT code, r²SCAN single point with Bader charges (10 atoms, 396 k-points): 14 s on 16 vCPUs (AMD EPYC)."]}}